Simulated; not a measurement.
{"subject": "Segregation of Ge to the Σ11 (113)[1-10] symmetric tilt boundary of Ir (fcc)", "series": ["Guests at the Σ11 (113)[1-10] symmetric tilt boundary of Ir (fcc), in which the guest changes", "Ge at the grain boundaries of Ir (fcc), in which the boundary changes", "Ge at the Σ11 (113)[1-10] symmetric tilt boundary of fcc metals, in which the host changes"], "method": "Plane-wave PAW r²SCAN, at a cutoff of 570 eV, with no spin–orbit coupling, zero-point energy or entropy. The periodic cell has 154 sites and one guest for every 0.86 nm² of the boundary, 9.0 Å from its images. Its size is fixed, and its second boundary, whose atoms are held, is 12.9 Å away. The learned potential PET-MAD proposed forms at the boundary from 19 starts. r²SCAN relaxed 4 of those forms, mostly the likeliest to be lowest. The perfect crystal, in a cell of 108 sites, was searched likewise. The starts had the guest both on sites and in holes, and an atom that it replaces goes to the perfect crystal. A guest beside a vacancy wasn't tried, and a large one may lie lower there. Relaxations ran to 0.015 eV/Å, looser than the program's default, on 4 k-points with a Gaussian smearing of 0.25 eV. Each energy is a single point on 28 k-points, at a smearing of 0.15 eV, with a search for lower electronic states, extrapolated to no smearing. In those the program solves a few k-points and interpolates to the rest, which isn't its default, and the search's trials take a coarser mesh. The other cells' meshes are about as dense. The other methods are such single points on r²SCAN's lowest structures, scaled to their own volume of Ir: PBEsol (330 eV, lengths × 0.9959) and RPBE (330 eV, lengths × 1.011). Neighbours are an element's atoms up to 1.25 times as far as its nearest. A segregation energy is a form's energy less that of the guest's lowest form in the perfect crystal, so a negative one means that the boundary binds it. Whether the guest would dissolve or precipitate isn't tested.", "known_errors": "In our tests on 14 cases in metals, twice the area moved the lowest segregation energy by 0.04 eV on average (6% of the mean size, and at most 0.20 eV), and the change in the work of separation by 0.05 eV on average (5% of the mean size, and at most 0.39 eV). Harder searches on other potentials found a form over 0.05 eV lower, in the bulk or at the boundary, in none of 40 random cases, and on the faces in 1 of 40.", "lab_check": "This sort missed its lab check, of segregation energies in metals. Differences between guests' enthalpies in one metal were off by 0.43 eV, or 139% of their measured size. The median of three of our higher-energy boundaries stood for a polycrystal. Ours is the lowest site's energy at 0 K, while a measurement is made hot, and averages over many sites.", "clean_boundary": {"method": "r²SCAN", "crystal": "fcc", "sigma": 11, "disorientation_deg": 50.48, "energy_J_m2": 0.605, "excess_volume_A": 0.13, "work_of_separation_J_m2": 5.66, "roomiest_hole_radius_A": 2.08, "roomiest_hole_radius_in_the_bulk_A": 1.92, "repeat_in_coincidence_cells": 1, "found_by": "A search of 2,755 trials on interatomic potentials, ranked by the learned PET-MAD, varied the grains' slide, the boundary's number of atoms and its repeat, at the crystal's composition. r²SCAN relaxed the lowest candidates, and this is the lowest of those that ended soundly, or the simplest that ties with it."}, "in_the_perfect_crystal": [{"form": "in place of Ir", "r²SCAN": {"site_without_the_guest": {"neighbours": "12 Ir at a mean 2.72 Å", "Voronoi_volume_A3": 14.2}, "guest_to_neighbours_A": {"Ir": [2.72, 2.72, 2.72, 2.72, 2.72, 2.72, 2.72, 2.72, 2.72, 2.72, 2.72, 2.72]}, "guest_Voronoi_volume_A3": 14.3, "largest_move_of_the_host_A": 0.01, "guest_Bader_charge_e": 0.73}}], "at_the_boundary": [{"form": "in place of Ir, 1.3 Å from the plane", "such_places_per_nm2": 16.32, "r²SCAN": {"site_without_the_guest": {"neighbours": "11 Ir at a mean 2.70 Å", "Voronoi_volume_A3": 14.6}, "guest_to_neighbours_A": {"Ir": [2.49, 2.65, 2.65, 2.68, 2.7, 2.7, 2.73, 2.74, 2.8, 2.8, 2.82]}, "guest_Voronoi_volume_A3": 14.6, "largest_move_of_the_host_A": 0.09, "guest_Bader_charge_e": 0.71, "segregation_energy_eV": -0.57}}, {"form": "in place of Ir, on the plane (the roomiest site)", "such_places_per_nm2": 8.16, "r²SCAN": {"site_without_the_guest": {"neighbours": "12 Ir at a mean 2.75 Å", "Voronoi_volume_A3": 15.0}, "guest_to_neighbours_A": {"Ir": [2.68, 2.68, 2.73, 2.73, 2.73, 2.73, 2.73, 2.74, 2.88, 2.88, 2.88, 2.89]}, "guest_Voronoi_volume_A3": 15.2, "largest_move_of_the_host_A": 0.02, "guest_Bader_charge_e": 0.67, "segregation_energy_eV": -0.12}}, {"form": "in place of Ir, 3.6 Å from the plane (the tightest site)", "such_places_per_nm2": 16.32, "r²SCAN": {"site_without_the_guest": {"neighbours": "12 Ir at a mean 2.71 Å", "Voronoi_volume_A3": 14.1}, "guest_to_neighbours_A": {"Ir": [2.68, 2.68, 2.69, 2.7, 2.7, 2.7, 2.71, 2.73, 2.73, 2.76, 2.76, 2.77]}, "guest_Voronoi_volume_A3": 14.2, "largest_move_of_the_host_A": 0.02, "guest_Bader_charge_e": 0.72, "segregation_energy_eV": -0.01}}, {"form": "in place of Ir, 2.3 Å from the plane", "such_places_per_nm2": 16.32, "r²SCAN": {"site_without_the_guest": {"neighbours": "12 Ir at a mean 2.72 Å", "Voronoi_volume_A3": 14.3}, "guest_to_neighbours_A": {"Ir": [2.62, 2.64, 2.64, 2.72, 2.72, 2.74, 2.75, 2.78, 2.78, 2.78, 2.78, 2.78]}, "guest_Voronoi_volume_A3": 14.3, "largest_move_of_the_host_A": 0.05, "guest_Bader_charge_e": 0.73, "segregation_energy_eV": 0.03}}], "lowest_form": {"segregation_energy_eV": {"r²SCAN": -0.57, "PBEsol": -0.58, "RPBE": -0.54}, "agreement": "The methods agree on the sign. In r²SCAN, PBEsol and RPBE the boundary binds the guest. They span 0.04 eV, or 7% of the largest."}, "cohesion": {"method": "The cell is parted at the weakest cut that was found for the clean boundary (others may be as weak) by 13 Å of vacuum, with a dipole correction, and relaxed. The change in the work of separation is the guest's energy on the faces less that in its lowest form at the boundary (Rice and Wang's measure), so a positive one strengthens it and a negative one embrittles it. This is ideal brittle parting, with no plasticity, and it matters only as far as the guest gathers there. r²SCAN relaxed 3 of the potential's forms on the faces.", "lab_check": "This sort passed its lab check, of the sign of a guest's effect on cohesion in metals. Most of those measurements are loose, and the size of the change is unchecked.", "with_the_guest_in_its_lowest_form_on_or_just_under_either_face": {"form": "added, 1.1 Å beyond the outermost plane of a face", "r²SCAN": {"guest_to_neighbours_A": {"Ir": [2.55, 2.55, 2.61, 2.61, 2.73]}, "largest_move_of_the_host_A": 0.09, "guest_Bader_charge_e": 0.42, "change_in_work_function_eV": -0.07, "segregation_energy_eV": -2.69}, "change_in_work_of_separation_eV_per_guest": {"r²SCAN": -2.11, "PBEsol": -2.11, "RPBE": -1.96}, "at_this_coverage": {"r²SCAN": {"J_m2": -0.39, "percent_of_the_clean_work": -7.0}}, "agreement": "The methods agree on the sign. In r²SCAN, PBEsol and RPBE it lowers the work of separation of the boundary. They span 0.15 eV, or 7% of the largest."}, "with_the_guest_left_where_that_cut_finds_it": {"form": "in place of Ir, in the outermost plane of a face", "r²SCAN": {"site_without_the_guest": {"neighbours": "7 Ir at a mean 2.64 Å"}, "guest_to_neighbours_A": {"Ir": [2.67, 2.67, 2.69, 2.69, 2.71, 2.75, 2.75]}, "largest_move_of_the_host_A": 0.06, "guest_Bader_charge_e": 0.42, "change_in_work_function_eV": -0.12, "segregation_energy_eV": -2.09}, "change_in_work_of_separation_eV_per_guest": {"r²SCAN": -1.52, "PBEsol": -1.59, "RPBE": -1.43}, "at_this_coverage": {"r²SCAN": {"J_m2": -0.28, "percent_of_the_clean_work": -5.0}}, "agreement": "The methods agree on the sign. In r²SCAN, PBEsol and RPBE it lowers the work of this parting, which isn't the easiest. They span 0.16 eV, or 10% of the largest."}}, "structure": {"about": "The lowest form at the boundary, relaxed in r²SCAN, in Å, from the guest outwards. The boundary is normal to z.", "cell": [[9.516, -4.509, 0.0], [0.0, 9.017, 0.0], [0.0, 0.0, 25.764]], "atoms": "Ge 0.00 0.00 0.00; Ir 0.00 0.00 2.49; Ir -1.36 2.02 -1.05; Ir 1.36 2.02 -1.06; Ir 0.00 -2.47 -1.04; Ir 1.36 -0.44 -2.29; Ir -1.36 -0.44 -2.29; Ir 2.73 -0.04 -0.01; Ir -2.74 -0.04 -0.01; Ir -1.39 -2.07 1.28; Ir 1.39 -2.07 1.28; Ir 0.00 2.50 1.30; Ir -2.72 -0.02 2.57; Ir 2.72 -0.02 2.57; Ir 0.00 1.62 -3.40; Ir 2.71 -2.48 -1.07; Ir -2.71 -2.48 -1.06; Ir -2.72 2.45 1.28; Ir 2.72 2.45 1.28; Ir -1.36 2.02 3.62; Ir 1.36 2.02 3.62; Ir 0.00 -2.48 3.60; Ir 0.00 4.06 -2.27; Ir -2.72 1.62 -3.41; Ir 2.72 1.62 -3.41; Ir 0.00 -0.84 -4.58; Ir 4.07 2.02 -1.06; Ir -4.08 2.02 -1.06; Ir -1.35 -2.89 -3.41; Ir 1.36 -2.89 -3.41; Ir -4.08 -0.44 -2.28; Ir -1.37 4.49 -0.01; Ir 4.08 -0.44 -2.28; Ir 1.37 -4.53 -0.01; Ir -4.08 -2.05 1.28; Ir 4.09 -2.05 1.28; Ir -1.35 -0.44 4.83; Ir 1.36 -0.44 4.83; Ir -2.71 -2.48 3.63; Ir 2.72 -2.48 3.63; Ir -1.36 4.50 2.58; Ir 1.37 -4.52 2.58; Ir -2.72 4.08 -2.28; Ir 2.72 -0.85 -4.59; Ir -2.73 -0.85 -4.59; Ir -4.08 2.02 3.62; Ir 4.08 2.02 3.62; Ir -1.36 1.20 -5.73; Ir 1.36 1.20 -5.73; Ir 1.36 3.66 -4.58; Ir -1.36 3.66 -4.58; Ir 4.07 -2.90 -3.41; Ir -4.07 4.49 -0.01; Ir 2.72 -4.94 -2.28; Ir 4.07 -4.52 -0.01; Ir 0.00 1.62 5.97; Ir 0.00 4.07 4.84; Ir -4.08 -0.43 4.83; Ir 4.08 -0.43 4.84; Ir -4.07 4.49 2.57; Ir 4.08 -4.53 2.57; Ir 0.00 -3.30 -5.73; Ir -2.72 1.62 5.97; Ir 2.72 1.62 5.97; Ir -1.36 -2.89 5.97; Ir 1.36 -2.89 5.97; Ir -2.72 4.07 4.84; Ir -4.08 1.21 -5.74; Ir 4.08 1.21 -5.74; Ir -4.08 3.66 -4.59; Ir 1.36 -1.26 -6.91; Ir -1.36 -1.26 -6.91; Ir 2.72 -3.30 -5.74; Ir 0.00 -0.84 7.14; Ir 2.72 -4.94 4.84; Ir 0.00 3.25 -6.91; Ir 2.72 -0.84 7.14; Ir -2.72 -0.84 7.14; Ir 4.08 -2.89 5.98; Ir 0.00 0.80 -8.04; Ir -2.72 3.25 -6.91; Ir -4.07 6.12 -3.41; Ir 4.07 -1.26 -6.90; Ir -4.07 -1.26 -6.90; Ir -1.36 3.67 7.14; Ir 4.08 -5.35 -4.59; Ir 1.36 3.67 7.14; Ir -1.36 1.21 8.30; Ir 1.36 1.21 8.30; Ir 2.72 0.80 -8.05; Ir -2.72 0.80 -8.05; Ir -2.72 5.72 -5.74; Ir 0.00 -3.30 8.29; Ir 1.36 -3.71 -8.05; Ir -1.36 -3.71 -8.05; Ir -4.08 3.67 7.14; Ir -4.08 1.21 8.30; Ir 4.08 1.21 8.30; Ir 2.72 -3.30 8.30; Ir 2.72 -5.77 -6.91; Ir 0.00 -1.66 -9.26; Ir -4.08 6.13 5.98; Ir -1.36 -1.26 9.47; Ir 1.36 -1.26 9.47; Ir 4.08 -3.71 -8.05; Ir -1.36 2.85 -9.26; Ir 1.36 2.85 -9.26; Ir -2.72 -1.66 -9.26; Ir 2.72 -1.66 -9.26; Ir 4.08 -5.35 7.14; Ir 0.00 3.25 9.47; Ir -2.72 3.25 9.47; Ir -4.07 -1.26 9.46; Ir 4.08 -1.26 9.46; Ir -1.36 0.38 -10.31; Ir 1.36 0.38 -10.31; Ir -2.72 5.72 8.30; Ir -4.08 5.31 -8.05; Ir -4.08 2.85 -9.25; Ir 0.00 0.80 10.60; Ir -2.72 0.80 10.60; Ir 2.72 0.80 10.60; Ir 4.08 0.38 -10.31; Ir -4.08 0.38 -10.31; Ir 0.00 -4.12 -10.31; Ir -1.36 -3.71 10.60; Ir 1.36 -3.71 10.60; Ir 2.72 -5.77 9.47; Ir 2.72 -4.12 -10.31; Ir -2.72 4.89 -10.31; Ir 4.08 -6.16 -9.26; Ir 0.00 2.41 -11.60; Ir -1.36 -2.09 -11.60; Ir 1.36 -2.09 -11.60; Ir 0.00 -1.66 11.82; Ir 4.08 -3.71 10.60; Ir 2.72 2.41 -11.60; Ir -2.72 2.41 -11.60; Ir -1.36 2.85 11.82; Ir 1.36 2.85 11.82; Ir -2.72 -1.66 11.82; Ir 2.72 -1.66 11.82; Ir 4.08 -2.09 -11.60; Ir -4.08 -2.10 -11.60; Ir -4.08 5.31 10.60; Ir -4.08 2.85 11.82; Ir -1.36 0.38 12.87; Ir 1.36 0.38 12.87; Ir 4.08 0.38 12.87; Ir -4.08 0.38 12.87; Ir 0.00 -4.12 12.87; Ir 2.72 -4.12 12.87; Ir 4.08 -6.17 11.82; Ir -2.72 4.89 12.87"}, "run_times": ["relaxations with the learned potential PET-MAD, which propose the guest's sites, 3 runs (108 to 154 atoms): 60 to 227 s each on 16 vCPUs (Intel Xeon).", "r²SCAN relaxation, 3 runs (108 to 109 atoms): 135 to 436 s each on 8 vCPUs (AMD EPYC, Intel Xeon).", "r²SCAN single point, with a search for lower electronic states, in the DFT code, 6 runs (108 to 154 atoms): 302 to 5,382 s each on 16 vCPUs (AMD EPYC, Intel Xeon, Intel Xeon 6975P-C).", "PBEsol stresses of the perfect crystal, for its lattice, in the DFT code (1 atoms): 5 s on 16 vCPUs (AMD EPYC).", "PBEsol single point, with a search for lower electronic states, in the DFT code, 2 runs (108 atoms): 139 to 147 s each on 8 vCPUs (AMD EPYC, Intel Xeon).", "RPBE stresses of the perfect crystal, for its lattice, in the DFT code (1 atoms): 5 s on 16 vCPUs (AMD EPYC).", "RPBE single point, with a search for lower electronic states, in the DFT code, 2 runs (108 atoms): 145 to 169 s each on 8 vCPUs (AMD EPYC, Intel Xeon).", "r²SCAN relaxation, 4 runs (154 to 155 atoms): 15 to 21 s each on one H100.", "r²SCAN relaxation, 6 runs (154 atoms): 156 to 477 s each on 16 vCPUs (AMD EPYC, Intel Xeon, Intel Xeon 6975P-C).", "r²SCAN single point, with a search for lower electronic states, in the DFT code, 3 runs (154 to 155 atoms): 69 to 132 s each on one H100.", "PBEsol single point, with a search for lower electronic states, in the DFT code, 2 runs (154 atoms): 630 to 652 s each on 16 vCPUs (AMD EPYC, Intel Xeon 6975P-C).", "RPBE single point, with a search for lower electronic states, in the DFT code, 2 runs (154 atoms): 674 to 777 s each on 16 vCPUs (AMD EPYC, Intel Xeon 6975P-C).", "r²SCAN relaxation (154 atoms): 16 s on one H200.", "r²SCAN single point, with a search for lower electronic states, in the DFT code (154 atoms): 114 s on one H200.", "PBEsol single point, with a search for lower electronic states, in the DFT code, 2 runs (154 to 155 atoms): 37 s each on one H100.", "PBEsol single point, with a search for lower electronic states, in the DFT code (154 atoms): 40 s on one H200.", "RPBE single point, with a search for lower electronic states, in the DFT code, 2 runs (154 to 155 atoms): 33 to 36 s each on one H100.", "RPBE single point, with a search for lower electronic states, in the DFT code (154 atoms): 35 s on one H200."]}